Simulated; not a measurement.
{"series": "Defects on a site of P in zinc-blende InP, at the charge +1", "what_changes": "the guest", "about": "These values are gathered from the members' own records, and the series may have further members that aren't given here. A pair of members is compared in the methods that have both. The methods disagree on it if two put it in opposite orders, each by more than any stated margin, and it's otherwise too close to tell if one is within that margin. Signs are counted likewise. A percentage is null where the mean size is within the margin. Agreement between methods doesn't show that they're right.", "quantities": [{"quantity": "the relaxation volume with the Fermi level tied to the conduction band's edge, in Å³", "methods_and_checks": ["Plane-wave PAW DFT, from supercells' stresses, with each method on its own lattice. Against measurements, and as a share of their mean size, HSE06 missed the volumes of 12 dopants in Si, Ge, GaAs and diamond by 20% on average, the pressure shifts of 16 levels in Si, Ge, GaAs and InP by 19%, and the traceless dipoles of 6 defects in Si and diamond by 26%, with every clear sign right. Most of those levels' shifts are largely the band's own. No other host was checked, and so no oxide or nitride."], "members": [{"member": "Ga on a site of P", "note": "The search met a lower arrangement of the same atoms, as another defect or with the host rebuilt, so this one is only metastable.", "HSE06": 27.6, "DD-r²SCAN": 26.1, "r²SCAN": 25.2}, {"member": "In on a site of P", "HSE06": 35.1, "DD-r²SCAN": 34.2, "r²SCAN": 33.9}, {"member": "O on a site of P", "HSE06": -5.5, "DD-r²SCAN": -5.8, "r²SCAN": -5.9}, {"member": "S on a site of P", "HSE06": 16.8, "DD-r²SCAN": 16.6, "r²SCAN": 16.5}, {"member": "Se on a site of P", "HSE06": 22.9, "DD-r²SCAN": 22.6, "r²SCAN": 22.5}, {"member": "a vacancy of P", "HSE06": 6.8, "DD-r²SCAN": 5.8, "r²SCAN": 5.2}], "agreement": {"margin": 0.7, "all methods": {"on_each_member's_sign": {"agree": 6, "disagree": 0}, "on_each_pair's_order": {"agree": 15, "disagree": 0}}, "DD-r²SCAN against HSE06": {"on_each_member's_sign": {"agree": 6, "disagree": 0}, "on_each_pair's_order": {"agree": 15, "disagree": 0}, "mean_difference": -0.7, "mean_absolute_difference_as_percent_of_the_mean_size": 3.7, "mean_absolute_difference_in_changes_between_members_as_percent_of_their_mean_size": 3.4}, "r²SCAN against HSE06": {"on_each_member's_sign": {"agree": 6, "disagree": 0}, "on_each_pair's_order": {"agree": 15, "disagree": 0}, "mean_difference": -1.05, "mean_absolute_difference_as_percent_of_the_mean_size": 5.5, "mean_absolute_difference_in_changes_between_members_as_percent_of_their_mean_size": 5.5}}}]}